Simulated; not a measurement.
{"material": "P6₃/mmc Tm(10-11) on P4₂/mnm PbO₂(100)", "family": "metals on semiconductors and insulators", "design": {"substrate": "PbO2", "film": "Tm", "fit": 1}, "method": "Our DFT code. r²SCAN+rVV10 with PAW at 480 eV and a dipole correction, on two stoichiometric slabs that meet at one interface, in vacuum. A metal's slab is about 12 Å thick, and another's about 18 to 22 Å, or less in the densest crystals. The learned potential PET-MAD, with D3, thins the strained film, relaxes each slab's far face, and searches the placings of a few stored endings. It moves a magnetic metal, and some other magnets, only as a whole, and those thin as a usual metal does. For up to three pairs of endings, DFT then relaxes up to 6 Å on each side of the interface, with the rest of the film rigid, and the same atoms of each slab alone. The values are those of the pair with the highest work of separation less the cost of its two cuts, which is the potential's less what the bare slabs gain in DFT. Band edges are the unstrained bulk crystals' in HSE06, plus spin–orbit shifts from r²SCAN in VASP where an element is as heavy as Cu (in a magnet, only with Se, Br, Te or I). They are lined up by the atoms' potentials in each slab's middle, and followed to the interface along any field there. Where a metal's carriers enter r²SCAN's own bands, they are read just behind the relaxed atoms. The crystals were relaxed once beforehand in VASP's r²SCAN+rVV10, and PET-MAD ranked their faces.", "check_against_measurements": {"summary": "The barriers were compared with published measurements on 249 pairs, whatever face was measured and with a pair's two barriers related by its measured gap, and were 0.45 eV off for electrons and 0.53 for holes (root mean square), with the largest misses on wide gaps. Their differences between two substrates under one metal beat predicting none, though for electrons only narrowly without the gaps of over 5 eV, but those between two metals on one substrate didn't: they were 0.44 eV off against 0.38, though 70% of those measured at 0.2 eV or more had the right sign. The works were compared with those of 62 pairs, mostly from liquid drops on ceramics or glass and then raised by 28% (the median by which the solid metals' calculated surface energies exceed their liquids' measured surface tensions), and were 0.76 J/m² too high on average, most of all on nitrides, SiC and diamond, and their differences were worse than predicting none (1.04 against 0.54 J/m²). The dipole is unchecked. Where two metals' barriers were calculated to differ by 0.65 eV or more, the measured difference was typically a third of that, so a ranking of metals is the calculation's, and may not hold in real contacts. The 25 electron barriers that were calculated at 0.6 eV or less, with 1.5 eV or more for holes, were 0.5 eV too low on average. About a fifth of the library was added after this comparison: most of its magnets, ordered alloys and semimetals, every crystal of over 24 atoms, and those with Pr, Nd or a noble gas. Eleven electron barriers with those metals, seven of them Cr's, were then 0.77 eV off, or 0.43 without Cr on BN, which was 2.2 eV too low. Three more were stopped unfinished.", "properties": {"electron barrier": {"bar": "missed, with an error in a change of substrate of 0.63 eV, against a bar of 0.40 and 1.31 for predicting no change", "least_change_taken_as_resolved": "0.65 eV"}, "hole barrier": {"bar": "missed, with an error in a change of substrate of 0.80 eV, against a bar of 0.40 and 1.71 for predicting no change", "least_change_taken_as_resolved": "0.8 eV"}}, "failed": {"a barrier's change between two metals on one substrate": "an error of 0.44 eV, against a bar of 0.40 and 0.38 for predicting no change", "work of separation": "an error in a change of 1.04 J/m², against a bar of 0.45 and 0.54 for predicting no change"}}, "known_limit": "Against measurements of liquid metals on crystals with a gap, this method's works of separation did worse than predicting no change. They are those of ideal, clean faces, and can be many times the measured ones, above all on diamond, SiC and nitrides. Where our DFT code holds a lanthanide's 4f shell in the core, it uses pslibrary's PAW files with an added f projector. That projector was set by agreement with VASP, so a repeat in VASP isn't wholly independent.", "no_result": "PbO₂ has no gap in HSE06 with spin–orbit coupling.", "run_times": ["r²SCAN+rVV10 potentials and edges of a bulk crystal in our DFT code (6 atoms): 19 s on 16 vCPUs (Intel Xeon).", "HSE06 band edges of a bulk crystal in our DFT code (6 atoms): 9 s on 16 vCPUs (AMD EPYC)."]}